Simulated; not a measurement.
{"reaction": "Al(CH3)3 + cyclo[CH2SiH2CH2SiH2] → Al(CH2SiH2CH2SiH2CH3)(CH3)2", "site": "cyclo[CH2SiH2CH2SiH2] stands for a carbosilane ring of two Si. The surface is a low-k SiOCH.", "what": "Exchange, which opens the ring. It breaks Al–C and Si–C, and makes Al–C and Si–C.", "about": "In area-selective deposition, unwanted growth often starts at a few sites or flaws of the surface that should stay bare. This is one first reaction at such a site, of a precursor, a fragment of one, an inhibitor, a co-reactant or a by-product. The second reactant is a small molecule that stands for one site of a surface, and its other groups only cap the bonds that would go on into the solid. It's free in the gas, so it lacks the solid's stiffness, crowding and neighbouring sites, and a cap that bends round and binds can set a value or a trend. Each molecule is taken as a monomer, though some dimerise, as many of Al's do. The entropies and rates are those of two free molecules, so they don't give a chance of sticking to a surface. The reaction was listed by rule, so the same pair may react faster in another way, and its molecules may never have been made. A complex may be held by a cap, and needn't be the lowest. Formulas show which atoms were joined at the start, and no multiple bonds.", "method": {"program": "PySCF 2.15.1, in Gaussian basis sets with density fitting. Elements beyond Kr have scalar-relativistic core potentials, and lighter ones no relativity.", "search": "The learned potential OrbMol-v2 searched each molecule's shapes, conformers and spins. It sought the path from random guesses with the bonds half made, and by drawing the free molecules together, and followed each saddle down on both sides. Isomers of one complex are taken to interconvert freely.", "structures": "The lowest few forms of each molecule and the lowest path's saddles were relaxed in ωB97X-D3(BJ), in def2-TZVP with def2-SVP on C and H. So were that path's intermediates, and the reactants' complex and the deepest one where the potential binds them by over 34 kJ/mol, in one whole spin. That functional also gave the harmonic vibrations (by finite differences), the dipoles, the Mayer bond orders and the Hirshfeld charges, whose free atoms are spherical, spin-restricted Hartree–Fock ones.", "energies": "Single points on those structures in def2-TZVPD, with no counterpoise correction. ωB97M-V is the main method, and each molecule has the spin that is lowest in it. Open shells are unrestricted, and so is a singlet saddle, pair's complex or molecule with a partly filled d shell, where ωB97X-D3(BJ) finds that lower. Those states were tested for stability only in that functional, from which the others start. The d⁰ molecules of Cr, Ru and Os were tested too, unless a doubt says otherwise, but are taken as open shells only where all four functionals prefer that by 8 kJ/mol or more, since exact exchange favours it. Other singlet molecules are restricted and untested. r²SCAN has no exact exchange, and usually puts barriers too low. Spin–orbit coupling is left out, but for the levels of free O, OH and halogen atoms, which are from separate first-order PBE0 runs in our DFT code.", "CCSD(T)": "On restricted Hartree–Fock orbitals with a frozen core, in def2-TZVPP, plus MP2's change on going to def2-QZVPP. It isn't extrapolated to a complete basis. Transition metals' outer s and p shells, and the d shells of Ga to Br and In to I, are correlated in these valence bases with no counterpoise correction, which overbinds their saddles and complexes (by up to 26 kJ/mol, or 39%, in a few tests in MP2).", "thermal_terms": "Ideal gases at 1 bar, of rigid rotors with unscaled harmonic vibrations, each in one conformer. The entropy of modes under about 100 cm⁻¹ is damped by Grimme's formula. All the methods share these terms.", "rates": "Transition-state theory from the free reactants over each saddle, with Eckart's tunnelling. That is in series with their meeting, as hard spheres 5 Å across, and with the products' parting, by detailed balance with such a meeting (or for a single product, with its falling apart at kT/h). They're forward rates, in the limit of high pressure, with any complex in a steady state. An error of 10 kJ/mol changes one eightfold at 300 °C. The shared entropies' error can be tenfold too, and isn't in the spread."}, "known_errors": ["Against measurements on small molecules, ωB97M-V missed three of our five marks. Its reaction enthalpies are off by 7 kJ/mol on average (8%) in 27 cases with no transition metal, which passed, and by 20 (24%) in 14 with one, which missed. Its 16 rates of abstraction are off threefold on average, which passed. Its 12 other rates are off twentyfold, and their changes between like cases by 106%, which missed. The worst are its only two of transition metals: Ti(NMe2)4 with NH3 is ten million times too slow, for no known reason, and Fe(CO)4 with H2, which changes spin, 20,000 times too fast. Its 20 activation energies are off by 7 kJ/mol (42%), which missed. In that order CCSD(T), which lacks that Ti case, is off by 6%, 16%, elevenfold, eightfold and 21%. Four more cases have no calculated rate. Nearly all the rates are of silanes and germanes, and none is of Mo, W, Ru, Rh or Ir, nor of an exchange between centres, a silylation, an addition to an oxo or a transfer of O.", "In 47 random cases with a rate, most of them small, a separate search from other random starts gave one over ten times higher in 1 (2%), by 300,000 times, and over ten times lower in 2.", "DFT refines only the potential's lowest saddle for a stage, unless that fails. ", "No site's model was checked against a measurement on a surface. So a small difference between two sites may be chance."], "molecules": {"Al(CH3)3": {"spin": "singlet", "reacting_bonds": ["Al–C 1.96 Å, order 1.05"], "dipole_D": 0.01, "symmetry_number": 6}, "cyclo[CH2SiH2CH2SiH2]": {"spin": "singlet", "reacting_bonds": ["Si–C 1.89 Å, order 1.03"], "charges_e": ["Si +0.34"], "dipole_D": 0.4, "symmetry_number": 2}, "Al(CH2SiH2CH2SiH2CH3)(CH3)2": {"spin": "singlet", "reacting_bonds": ["Al–C 1.97 Å, order 0.94", "Si–C 1.86 Å, order 1.15"], "charges_e": ["Al +0.48", "Si +0.38"], "dipole_D": 1.85, "symmetry_number": 1}}, "the_parted_bond_in_the_product": "Al–C 4.60 Å, order 0.00", "reaction_enthalpy_at_298_K_kJ_mol": {"ωB97M-V": -116.3, "PW6B95-D3(BJ)": -115.3, "PBE0-D3(BJ)": -120.4, "r²SCAN-D4": -119.1, "CCSD(T)": -115.5, "range": "5.1 kJ/mol, 4% of their mean size", "signs": "agree"}, "of_which_zero_point_kJ_mol": 12.1, "reaction_entropy_at_298_K_J_mol_K": -167.9, "ωB97M-V_reaction_free_energy_at_1_bar_kJ_mol": {"100 °C": -53.8, "200 °C": -37.3, "300 °C": -21.0, "400 °C": -4.9}, "paths": [{"whole_spin": "singlet", "tries": 128, "path": "The lowest found. A lower one may exist.", "stages": [{"saddle_between": "the reactants' complex and the product, by descents on the potential, whose saddle is like this one", "imaginary_mode_cm-1": "317i", "enthalpy_over_the_free_reactants_at_298_K_kJ_mol": {"ωB97M-V": 88.3, "PW6B95-D3(BJ)": 78.5, "PBE0-D3(BJ)": 75.5, "r²SCAN-D4": 77.9, "CCSD(T)": 95.5, "range": "20.0 kJ/mol, 24% of their mean size", "signs": "agree"}, "of_which_zero_point_kJ_mol": 10.8, "entropy_at_298_K_J_mol_K": -188.3, "parting": ["Al–C 2.09 Å, order 0.60", "Si–C 2.17 Å, order 0.55"], "forming": ["Al–C 2.10 Å, order 0.56", "Si–C 2.27 Å, order 0.52"], "other_bonds_between_the_two": ["Al–Si 2.55 Å, order 0.29"], "charge_on_the_first_reactants_atoms_e": 0.01, "structure_Å": "Al 0.00 0.00 0.00; C 1.68 1.00 0.07; H 1.54 2.02 -0.33; H 2.00 1.12 1.12; H 2.53 0.56 -0.47; C -0.69 -0.30 -1.95; H -1.71 -0.61 -1.65; H -0.53 -0.70 -2.96; H -0.70 0.80 -2.09; C -1.56 0.62 1.00; H -1.34 0.67 2.08; H -1.85 1.63 0.69; H -2.44 -0.03 0.87; C 0.37 -2.04 0.37; H 1.14 -2.02 1.15; H -0.63 -1.91 0.84; Si 0.21 -3.75 -0.43; H 1.30 -4.65 0.01; H -1.10 -4.37 -0.06; C 0.35 -3.22 -2.21; H -0.63 -3.10 -2.69; H 1.01 -3.82 -2.85; Si 1.12 -1.62 -1.63; H 2.41 -2.09 -1.01; H 1.71 -0.70 -2.65"}]}], "rates": {"°C": [100, 200, 300, 400], "log10_rate_constant_cm3_per_molecule_and_s": {"ωB97M-V": [-28.5, -25.7, -23.8, -22.5], "PW6B95-D3(BJ)": [-27.2, -24.6, -22.9, -21.7], "PBE0-D3(BJ)": [-26.7, -24.3, -22.6, -21.5], "r²SCAN-D4": [-27.1, -24.6, -22.9, -21.7], "CCSD(T)": [-29.6, -26.5, -24.5, -23.0], "range": [2.9, 2.2, 1.9, 1.5]}, "ωB97M-V_log10_chance_per_collision": [-19.1, -16.3, -14.5, -13.1], "ωB97M-V_limited_at_300_°C_by": "a saddle", "ωB97M-V_tunnelling_factor_at_the_highest_saddle": [1.1, 1.0, 1.0, 1.0]}, "doubts": ["Some of these results are doubtful; see the notes after them."], "notes_on_the_results": {"doubts": ["In the product the new group has bent back and binds the metal again (Al–H 1.98 Å, order 0.19), which lowers its enthalpy and entropy. A surface may not allow that, unless it's by a neighbouring group of the site itself."]}, "run_times": ["search over shapes, conformers and spins, with the learned potential OrbMol-v2, 2 runs (12 to 13 atoms): 24 to 26 s each on 4 vCPUs (AMD EPYC).", "ωB97X-D3(BJ) relaxations and vibrations, and single points in four functionals, in PySCF, 2 runs (12 to 13 atoms): 320 to 348 s each on 4 vCPUs (AMD EPYC).", "search over shapes, conformers and spins, with the learned potential OrbMol-v2 (25 atoms): 64 s on 16 vCPUs (AMD EPYC).", "ωB97X-D3(BJ) relaxations and vibrations, and single points in four functionals, in PySCF (25 atoms): 2,608 s on 8 vCPUs (Intel Xeon).", "search for a reaction's path, with the learned potential OrbMol-v2, 2 runs (25 atoms): 766 to 1,073 s each on 16 vCPUs (AMD EPYC).", "ωB97X-D3(BJ) saddle search and vibrations, and single points in four functionals, in PySCF (25 atoms): 2,527 s on 8 vCPUs (Intel Xeon).", "CCSD(T) in a triple-zeta basis, and MP2 in that and a quadruple-zeta one, in PySCF, 2 runs (25 atoms): 3,884 to 5,778 s each on 32 vCPUs (AMD EPYC).", "CCSD(T) in a triple-zeta basis, and MP2 in that and a quadruple-zeta one, in PySCF, 2 runs (12 to 13 atoms): 398 to 430 s each on 8 vCPUs (AMD EPYC, Intel Xeon)."]}